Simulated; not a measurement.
{"series": "Wet etching by water, helped by H₂SO₄, with 3 further water molecules: Si(NH₂)₃ bound to N", "what_changes": "the group that leaves", "about": "These values are gathered from the members' own records, and the series may have further members that aren't given here. A pair of members is compared in the methods that have both. The methods disagree on it if two put it in opposite orders, each by more than any stated margin, and it's otherwise too close to tell if one is within that margin. Signs are counted likewise. A percentage is null where the mean size is within the margin. Agreement between methods doesn't show that they're right.", "quantities": [{"quantity": "the free-energy barrier at 25 °C, in kJ/mol, as the largest rise from the separate reactants, their complex or an intermediate", "methods_and_checks": ["Each cluster is a free molecule, whose name gives the bond that breaks after a dash, or as atoms 1 and 2 of its SMILES, and one step's rate isn't a film's etch rate. The functionals' values are def2-TZVPD single points by PySCF 2.15.1, in SMD water unless another continuum is named, on B3LYP-D4's structures, which a learned potential proposed, and with B3LYP-D4's vibrations. Any CCSD(T) is Psi4 1.11's DLPNO, with MP2's correction to the basis limit and ωB97M-V's solvation. The separate reactants are the cluster alone, and the etchant with its waters, each at 1 mol/L but for water, which is pure. Every method's barrier is along the path whose top is the lowest found by ωB97M-V, though it may start from a minimum beside that path, and every method's highest free energy is on that same path, which needn't be the lowest by the other methods. These calculations missed their check against measurements. ωB97M-V's barriers are 13 kJ/mol (17%) off on average for molecules in water, and order 49 of 53 clearly different pairs rightly, but its differences are about as far off as the measured ones are large. Against films' etch rates it's 27 kJ/mol (30%) off for Si, Ge and their compounds, and 44 (54%) too low for metals' oxides. It orders only 24 of 35 clear pairs of films rightly, and wrongly makes nitride faster than silica in dilute HF, and Ge slower than Si in H₂O₂.", "Water's own path also runs in such a bath, so a barrier above water's doesn't mean that this etchant slows the step.", "The etchant's parts start together, and the cost of bringing them together from a dilute bath is left out."]}, {"quantity": "the path's highest free energy above the separate reactants at 25 °C, in kJ/mol", "methods_and_checks": ["Each cluster is a free molecule, whose name gives the bond that breaks after a dash, or as atoms 1 and 2 of its SMILES, and one step's rate isn't a film's etch rate. The functionals' values are def2-TZVPD single points by PySCF 2.15.1, in SMD water unless another continuum is named, on B3LYP-D4's structures, which a learned potential proposed, and with B3LYP-D4's vibrations. Any CCSD(T) is Psi4 1.11's DLPNO, with MP2's correction to the basis limit and ωB97M-V's solvation. The separate reactants are the cluster alone, and the etchant with its waters, each at 1 mol/L but for water, which is pure. Every method's barrier is along the path whose top is the lowest found by ωB97M-V, though it may start from a minimum beside that path, and every method's highest free energy is on that same path, which needn't be the lowest by the other methods. These calculations missed their check against measurements. ωB97M-V's barriers are 13 kJ/mol (17%) off on average for molecules in water, and order 49 of 53 clearly different pairs rightly, but its differences are about as far off as the measured ones are large. Against films' etch rates it's 27 kJ/mol (30%) off for Si, Ge and their compounds, and 44 (54%) too low for metals' oxides. It orders only 24 of 35 clear pairs of films rightly, and wrongly makes nitride faster than silica in dilute HF, and Ge slower than Si in H₂O₂.", "Water's own path also runs in such a bath, so a barrier above water's doesn't mean that this etchant slows the step.", "The etchant's parts start together, and the cost of bringing them together from a dilute bath is left out."], "members": [{"member": "Si(NH₂)₃–NH₂", "ωB97M-V": -36.2, "PBE0-D3(BJ)": -37.3, "r²SCAN-D4": -35.4, "LC-ωPBE-D3(BJ)": -41.3, "ωB97M-V in C-PCM": -34.4}, {"member": "Si(NH₂)₃–NHSiH₃", "ωB97M-V": -32.2, "PBE0-D3(BJ)": -30.9, "r²SCAN-D4": -29.7, "LC-ωPBE-D3(BJ)": -37.7, "ωB97M-V in C-PCM": -30.5}], "agreement": {"margin": 4.0, "all methods": {"on_each_member's_sign": {"agree": 2, "disagree": 0}, "on_each_pair's_order": {"agree": 0, "disagree": 0, "too_close_to_tell": 1}}, "PBE0-D3(BJ) against ωB97M-V": {"on_each_member's_sign": {"agree": 2, "disagree": 0}, "on_each_pair's_order": {"agree": 0, "disagree": 0, "too_close_to_tell": 1}, "mean_difference": 0.1, "mean_absolute_difference_as_percent_of_the_mean_size": 3.5, "mean_absolute_difference_in_changes_between_members_as_percent_of_their_mean_size": null}, "r²SCAN-D4 against ωB97M-V": {"on_each_member's_sign": {"agree": 2, "disagree": 0}, "on_each_pair's_order": {"agree": 0, "disagree": 0, "too_close_to_tell": 1}, "mean_difference": 1.65, "mean_absolute_difference_as_percent_of_the_mean_size": 4.8, "mean_absolute_difference_in_changes_between_members_as_percent_of_their_mean_size": null}, "LC-ωPBE-D3(BJ) against ωB97M-V": {"on_each_member's_sign": {"agree": 2, "disagree": 0}, "on_each_pair's_order": {"agree": 0, "disagree": 0, "too_close_to_tell": 1}, "mean_difference": -5.3, "mean_absolute_difference_as_percent_of_the_mean_size": 15.5, "mean_absolute_difference_in_changes_between_members_as_percent_of_their_mean_size": null}, "ωB97M-V in C-PCM against ωB97M-V": {"on_each_member's_sign": {"agree": 2, "disagree": 0}, "on_each_pair's_order": {"agree": 0, "disagree": 0, "too_close_to_tell": 1}, "mean_difference": 1.75, "mean_absolute_difference_as_percent_of_the_mean_size": 5.1, "mean_absolute_difference_in_changes_between_members_as_percent_of_their_mean_size": null}}}]}